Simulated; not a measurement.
{"reaction": "NbBr5 + SiH3 → NbBr4 + SiH3Br", "what": "Abstraction in the gas: SiH3 takes Br from Nb.", "about": "One reaction of two uncharged molecules in the gas. The first is a precursor for atomic layer or chemical vapour deposition, a fragment of one or the product of its earlier exchanges, and the other a co-reactant, etchant, by-product or radical that it may meet. Such reactions run where doses overlap, and are only analogues of those on a surface. The reaction was listed by rule, so the same pair may react faster in another way, and its molecules may never have been made. Each is taken as a monomer, though some, such as BH3 and many of Al's, dimerise. Formulas show which atoms are joined, and no multiple bonds.", "method": {"program": "PySCF 2.15.1, in Gaussian basis sets with density fitting. Elements beyond Kr have scalar-relativistic core potentials, and lighter ones no relativity.", "search": "The learned potential OrbMol-v2 searched each molecule's shapes, conformers and spins. It sought the path from random guesses with the bonds half made, and by drawing the free molecules together, and followed each saddle down on both sides. Isomers of one complex are taken to interconvert freely.", "structures": "The lowest few forms of each molecule and the lowest path's saddles were relaxed in ωB97X-D3(BJ), in def2-TZVP with def2-SVP on C and H. So were that path's intermediates, and the reactants' complex and the deepest one where the potential binds them by over 34 kJ/mol, in one whole spin. That functional also gave the harmonic vibrations (by finite differences), the dipoles, the Mayer bond orders and the Hirshfeld charges, whose free atoms are spherical, spin-restricted Hartree–Fock ones.", "energies": "Single points on those structures in def2-TZVPD, with no counterpoise correction. ωB97M-V is the main method, and each molecule has the spin that is lowest in it. Open shells are unrestricted, and so is a singlet saddle, pair's complex or molecule with a partly filled d shell, where ωB97X-D3(BJ) finds that lower. Those states were tested for stability only in that functional, from which the others start. The d⁰ molecules of Cr, Ru and Os were tested too, unless a doubt says otherwise, but are taken as open shells only where all four functionals prefer that by 8 kJ/mol or more, since exact exchange favours it. Other singlet molecules are restricted and untested. r²SCAN has no exact exchange, and usually puts barriers too low. Spin–orbit coupling is left out, but for the levels of free O, OH and halogen atoms, which are from separate first-order PBE0 runs in our DFT code.", "CCSD(T)": "On restricted Hartree–Fock orbitals with a frozen core, in def2-TZVPP, plus MP2's change on going to def2-QZVPP. It isn't extrapolated to a complete basis. Transition metals' outer s and p shells, and the d shells of Ga to Br and In to I, are correlated in these valence bases with no counterpoise correction, which overbinds their saddles and complexes (by up to 26 kJ/mol, or 39%, in a few tests in MP2).", "thermal_terms": "Ideal gases at 1 bar, of rigid rotors with unscaled harmonic vibrations, each in one conformer. The entropy of modes under about 100 cm⁻¹ is damped by Grimme's formula. All the methods share these terms.", "rates": "Transition-state theory from the free reactants over each saddle, with Eckart's tunnelling. That is in series with their meeting, as hard spheres 5 Å across, and with the products' parting, by detailed balance with such a meeting (or for a single product, with its falling apart at kT/h). They're forward rates, in the limit of high pressure, with any complex in a steady state. An error of 10 kJ/mol changes one eightfold at 300 °C. The shared entropies' error can be tenfold too, and isn't in the spread."}, "known_errors": ["Against measurements on small molecules, ωB97M-V missed three of our five marks. Its reaction enthalpies are off by 7 kJ/mol on average (8%) in 27 cases with no transition metal, which passed, and by 20 (24%) in 14 with one, which missed. Its 16 rates of abstraction are off threefold on average, which passed. Its 12 other rates are off twentyfold, and their changes between like cases by 106%, which missed. The worst are its only two of transition metals: Ti(NMe2)4 with NH3 is ten million times too slow, for no known reason, and Fe(CO)4 with H2, which changes spin, 20,000 times too fast. Its 20 activation energies are off by 7 kJ/mol (42%), which missed. In that order CCSD(T), which lacks that Ti case, is off by 6%, 16%, elevenfold, eightfold and 21%. Four more cases have no calculated rate. Nearly all the rates are of silanes and germanes, and none is of Mo, W, Ru, Rh or Ir, nor of an exchange between centres, a silylation, an addition to an oxo or a transfer of O.", "In 47 random cases with a rate, most of them small, a separate search from other random starts gave one over ten times higher in 1 (2%), by 300,000 times, and over ten times lower in 2.", "DFT refines only the potential's lowest saddle for a stage, unless that fails. "], "molecules": {"NbBr5": {"spin": "singlet", "reacting_bonds": ["Nb–Br 2.45 Å, order 1.16"], "charges_e": ["Nb +0.61"], "dipole_D": 0.01, "symmetry_number": 6}, "SiH3": {"spin": "doublet", "dipole_D": 0.01, "symmetry_number": 3}, "NbBr4": {"spin": "doublet", "charges_e": ["Nb +0.55"], "dipole_D": 0.0, "symmetry_number": 4}, "SiH3Br": {"spin": "singlet", "reacting_bonds": ["Si–Br 2.21 Å, order 1.13"], "charges_e": ["Si +0.31"], "dipole_D": 1.37, "symmetry_number": 3}}, "reaction_enthalpy_at_298_K_kJ_mol": {"ωB97M-V": -206.4, "PW6B95-D3(BJ)": -174.3, "PBE0-D3(BJ)": -170.4, "r²SCAN-D4": -146.4, "CCSD(T)": -176.8, "range": "60.0 kJ/mol, 34% of their mean size", "signs": "agree"}, "of_which_zero_point_kJ_mol": 9.2, "reaction_entropy_at_298_K_J_mol_K": 16.7, "ωB97M-V_reaction_free_energy_at_1_bar_kJ_mol": {"100 °C": -212.5, "200 °C": -213.6, "300 °C": -214.6, "400 °C": -215.5}, "paths": [{"whole_spin": "doublet", "tries": 80, "path": "The lowest found. A lower one may exist.", "stages": [{"no_barrier": "On the potential the free reactants can fall together into the products' complex with no barrier. ωB97X-D3(BJ) single points at 20 places on that approach, from +3 to -236 kJ/mol over those molecules in their lowest spins, show none over 4 kJ/mol, though one between two of them wouldn't show, and that functional and basis tend to bind more than ωB97M-V does."}], "lowest_complexes_found": [{"what": "the products' complex", "enthalpy_over_the_free_reactants_at_298_K_kJ_mol": {"ωB97M-V": -224.1, "PW6B95-D3(BJ)": -194.7, "PBE0-D3(BJ)": -187.4, "r²SCAN-D4": -154.0, "range": "70.1 kJ/mol, 37% of their mean size", "signs": "agree"}, "entropy_at_298_K_J_mol_K": -131.7, "parting": ["Nb–Br 2.87 Å, order 0.35"], "forming": ["Si–Br 2.26 Å, order 0.98"], "charge_on_the_first_reactants_atoms_e": -0.15, "spin_on_them": 0.99}]}], "rates": {"no_saddle": "The methods enter only by the reaction's free energy, so their agreement says nothing of the rate's error.", "°C": [100, 200, 300, 400], "log10_rate_constant_cm3_per_molecule_and_s": {"hard spheres": [-9.4, -9.3, -9.3, -9.3]}, "ωB97M-V_log10_chance_per_collision": [0.0, 0.0, 0.0, 0.0], "ωB97M-V_limited_at_300_°C_by": "the reactants' meeting, so this is only a ceiling, and the need to line up can make the real rate far lower"}, "run_times": ["search over shapes, conformers and spins, with the learned potential OrbMol-v2, 4 runs (4 to 6 atoms): 12 to 20 s each on 4 vCPUs (AMD EPYC).", "ωB97X-D3(BJ) relaxations and vibrations, and single points in four functionals, in PySCF (6 atoms): 955 s on 8 vCPUs (AMD EPYC).", "ωB97X-D3(BJ) relaxations and vibrations, and single points in four functionals, in PySCF, 2 runs (4 to 5 atoms): 22 to 60 s each on 4 vCPUs (AMD EPYC).", "ωB97X-D3(BJ) relaxations and vibrations, and single points in four functionals, in PySCF (5 atoms): 1,757 s on 16 vCPUs (AMD EPYC).", "search for a reaction's path, with the learned potential OrbMol-v2 (10 atoms): 269 s on 16 vCPUs (AMD EPYC).", "ωB97X-D3(BJ) single points along a path, in PySCF (10 atoms): 3,314 s on 16 vCPUs (AMD EPYC).", "ωB97X-D3(BJ) relaxation of a complex, its vibrations, and single points in four functionals, in PySCF (10 atoms): 8,399 s on 16 vCPUs (AMD EPYC).", "CCSD(T) in a triple-zeta basis, and MP2 in that and a quadruple-zeta one, in PySCF, 2 runs (5 to 6 atoms): 1,318 to 3,024 s each on 32 vCPUs (AMD EPYC, Intel Xeon).", "CCSD(T) in a triple-zeta basis, and MP2 in that and a quadruple-zeta one, in PySCF, 2 runs (4 to 5 atoms): 16 to 31 s each on 4 vCPUs (AMD EPYC)."]}